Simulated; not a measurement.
{"reaction": "Cu(dmap)2 + CH3 → Cu(CH3N(CH2)CH2CH(CH3)O)(dmap) + CH4", "what": "Abstraction in the gas: CH3 takes H from C.", "abbreviations": {"dmap": "1-dimethylamino-2-propoxide, C5H12NO"}, "about": "One reaction of two uncharged molecules in the gas. The first is a precursor for atomic layer or chemical vapour deposition, a fragment of one or the product of its earlier exchanges, and the other a co-reactant, etchant, by-product or radical that it may meet. Such reactions run where doses overlap, and are only analogues of those on a surface. The reaction was listed by rule, so the same pair may react faster in another way, and its molecules may never have been made. Each is taken as a monomer, though some, such as BH3 and many of Al's, dimerise. Formulas show which atoms are joined, and no multiple bonds.", "method": {"program": "PySCF 2.15.1, in Gaussian basis sets with density fitting. Elements beyond Kr have scalar-relativistic core potentials, and lighter ones no relativity.", "search": "The learned potential OrbMol-v2 searched each molecule's shapes, conformers and spins. It sought the path from random guesses with the bonds half made, and by drawing the free molecules together, and followed each saddle down on both sides. Isomers of one complex are taken to interconvert freely.", "structures": "The lowest few forms of each molecule and the lowest path's saddles were relaxed in ωB97X-D3(BJ), in def2-TZVP with def2-SVP on C and H. So were that path's intermediates, and the reactants' complex and the deepest one where the potential binds them by over 34 kJ/mol, in one whole spin. That functional also gave the harmonic vibrations (by finite differences), the dipoles, the Mayer bond orders and the Hirshfeld charges, whose free atoms are spherical, spin-restricted Hartree–Fock ones.", "energies": "Single points on those structures in def2-TZVPD, with no counterpoise correction. ωB97M-V is the main method, and each molecule has the spin that is lowest in it. Open shells are unrestricted, and so is a singlet saddle, pair's complex or molecule with a partly filled d shell, where ωB97X-D3(BJ) finds that lower. Those states were tested for stability only in that functional, from which the others start. The d⁰ molecules of Cr, Ru and Os were tested too, unless a doubt says otherwise, but are taken as open shells only where all four functionals prefer that by 8 kJ/mol or more, since exact exchange favours it. Other singlet molecules are restricted and untested. r²SCAN has no exact exchange, and usually puts barriers too low. Spin–orbit coupling is left out, but for the levels of free O, OH and halogen atoms, which are from separate first-order PBE0 runs in our DFT code.", "thermal_terms": "Ideal gases at 1 bar, of rigid rotors with unscaled harmonic vibrations, each in one conformer. The entropy of modes under about 100 cm⁻¹ is damped by Grimme's formula. All the methods share these terms.", "rates": "Transition-state theory from the free reactants over each saddle, with Eckart's tunnelling. That is in series with their meeting, as hard spheres 5 Å across, and with the products' parting, by detailed balance with such a meeting (or for a single product, with its falling apart at kT/h). They're forward rates, in the limit of high pressure, with any complex in a steady state. An error of 10 kJ/mol changes one eightfold at 300 °C. The shared entropies' error can be tenfold too, and isn't in the spread."}, "known_errors": ["Against measurements on small molecules, ωB97M-V missed three of our five marks. Its reaction enthalpies are off by 7 kJ/mol on average (8%) in 27 cases with no transition metal, which passed, and by 20 (24%) in 14 with one, which missed. Its 16 rates of abstraction are off threefold on average, which passed. Its 12 other rates are off twentyfold, and their changes between like cases by 106%, which missed. The worst are its only two of transition metals: Ti(NMe2)4 with NH3 is ten million times too slow, for no known reason, and Fe(CO)4 with H2, which changes spin, 20,000 times too fast. Its 20 activation energies are off by 7 kJ/mol (42%), which missed. In that order CCSD(T), which lacks that Ti case, is off by 6%, 16%, elevenfold, eightfold and 21%. Four more cases have no calculated rate. Nearly all the rates are of silanes and germanes, and none is of Mo, W, Ru, Rh or Ir, nor of an exchange between centres, a silylation, an addition to an oxo or a transfer of O.", "In 47 random cases with a rate, most of them small, a separate search from other random starts gave one over ten times higher in 1 (2%), by 300,000 times, and over ten times lower in 2.", "DFT refines only the potential's lowest saddle for a stage, unless that fails. "], "molecules": {"Cu(dmap)2": {"spin": "doublet", "reacting_bonds": ["C–H 1.10 Å, order 0.96"], "charges_e": ["Cu +0.57", "C -0.07"], "dipole_D": 0.18, "symmetry_number": 2}, "CH3": {"spin": "doublet", "dipole_D": 0.0, "symmetry_number": 6}, "Cu(CH3N(CH2)CH2CH(CH3)O)(dmap)": {"spin": "singlet", "charges_e": ["Cu +0.50"], "dipole_D": 1.67, "symmetry_number": 1}, "CH4": {"spin": "singlet", "reacting_bonds": ["C–H 1.10 Å, order 1.00"], "dipole_D": 0.0, "symmetry_number": 12}}, "reaction_enthalpy_at_298_K_kJ_mol": {"ωB97M-V": -105.4, "PW6B95-D3(BJ)": -123.8, "PBE0-D3(BJ)": -118.7, "r²SCAN-D4": -146.9, "range": "41.5 kJ/mol, 34% of their mean size", "signs": "agree"}, "of_which_zero_point_kJ_mol": 8.5, "reaction_entropy_at_298_K_J_mol_K": -10.6, "ωB97M-V_reaction_free_energy_at_1_bar_kJ_mol": {"100 °C": -101.2, "200 °C": -99.6, "300 °C": -97.8, "400 °C": -95.8}, "paths": [{"whole_spin": "singlet", "tries": 224, "path": "The lowest that one search found. A lower one may exist.", "another_search": "Those tries were in two searches, of which the other gave a path that DFT didn't confirm whole.", "stages": [{"imaginary_mode_cm-1": "494i", "enthalpy_over_the_free_reactants_at_298_K_kJ_mol": {"ωB97M-V": 163.0, "PW6B95-D3(BJ)": 146.7, "PBE0-D3(BJ)": 153.3, "r²SCAN-D4": 113.3, "range": "49.7 kJ/mol, 34% of their mean size", "signs": "agree"}, "of_which_zero_point_kJ_mol": 2.9, "entropy_at_298_K_J_mol_K": -157.8, "parting": ["C–H 1.85 Å, order 0.20"], "forming": ["C–H 2.19 Å, order 0.09"], "other_bonds_between_the_two": ["Cu–C 1.92 Å, order 0.95"], "charge_on_the_first_reactants_atoms_e": 0.16, "structure_Å": "Cu 0.00 0.00 0.00; C -1.23 3.01 -2.72; H -0.91 3.36 -3.72; H -1.24 3.86 -2.03; H -2.26 2.63 -2.81; C -0.33 1.90 -2.17; H -0.36 1.06 -2.91; O -0.74 1.51 -0.93; C 1.13 2.42 -2.16; H 1.18 3.37 -1.62; H 1.52 2.56 -3.18; N 2.00 1.47 -1.44; C 1.97 0.21 -1.78; H 0.46 -0.70 -1.23; H 1.60 -0.05 -2.77; H 2.61 -0.49 -1.24; C 2.48 1.89 -0.13; H 1.62 1.97 0.57; H 3.18 1.13 0.26; H 2.99 2.85 -0.23; C -0.92 2.08 3.40; H -1.04 2.98 2.78; H 0.02 2.16 3.95; H -1.75 2.04 4.12; C -0.89 0.84 2.50; H -0.82 -0.05 3.17; O 0.20 0.90 1.65; C -2.21 0.74 1.71; H -2.29 1.63 1.08; H -3.08 0.71 2.40; N -2.22 -0.42 0.81; C -2.44 -1.67 1.52; H -1.71 -1.80 2.33; H -3.46 -1.72 1.96; H -2.33 -2.52 0.82; C -3.19 -0.26 -0.27; H -4.23 -0.19 0.12; H -2.93 0.64 -0.84; H -3.13 -1.13 -0.94; C 0.81 -1.58 0.74; H 0.50 -2.50 0.22; H 0.47 -1.57 1.78; H 1.90 -1.47 0.72"}], "lowest_complexes_found": [{"what": "the reactants' complex", "enthalpy_over_the_free_reactants_at_298_K_kJ_mol": {"ωB97M-V": -42.6, "PW6B95-D3(BJ)": -48.5, "PBE0-D3(BJ)": -45.1, "r²SCAN-D4": -72.5, "range": "29.9 kJ/mol, 57% of their mean size", "signs": "agree"}, "entropy_at_298_K_J_mol_K": -160.2, "parting": ["C–H 1.10 Å, order 0.93"], "forming": ["C–H 2.76 Å, order 0.00"], "other_bonds_between_the_two": ["Cu–C 1.91 Å, order 0.99"], "charge_on_the_first_reactants_atoms_e": 0.08}]}], "rates": {"caution": "Some of these results are doubtful; see the notes after them.", "°C": [100, 200, 300, 400], "log10_rate_constant_cm3_per_molecule_and_s": {"ωB97M-V": [-37.5, -32.5, -29.3, -27.0], "PW6B95-D3(BJ)": [-35.2, -30.7, -27.8, -25.7], "PBE0-D3(BJ)": [-36.1, -31.4, -28.4, -26.2], "r²SCAN-D4": [-30.5, -27.0, -24.7, -23.1], "range": [7.0, 5.5, 4.6, 3.9]}, "ωB97M-V_log10_chance_per_collision": [-28.2, -23.3, -20.1, -17.9], "ωB97M-V_limited_at_300_°C_by": "a saddle", "ωB97M-V_tunnelling_factor_at_the_highest_saddle": [1.2, 1.1, 1.1, 1.0], "notes_on_the_results": {"caution": ["The other search's path has no rate, and may lie lower, so the real rate may be far higher than the one given."]}}, "doubts": ["Some of these results are doubtful; see the notes after them."], "notes_on_the_results": {"doubts": ["The other search's path has no rate, and may lie lower, so the real rate may be far higher than the one given."]}, "run_times": ["search over shapes, conformers and spins, with the learned potential OrbMol-v2, 2 runs (38 to 39 atoms): 195 to 197 s each on 16 vCPUs (AMD EPYC, Intel Xeon).", "ωB97X-D3(BJ) relaxations and vibrations, and single points in four functionals, in PySCF (39 atoms): 6,426 s on 32 vCPUs (AMD EPYC).", "search over shapes, conformers and spins, with the learned potential OrbMol-v2, 2 runs (4 to 5 atoms): 9 to 13 s each on 4 vCPUs (AMD EPYC, Intel Xeon).", "ωB97X-D3(BJ) relaxations and vibrations, and single points in four functionals, in PySCF, 2 runs (4 to 5 atoms): 15 to 17 s each on 4 vCPUs (AMD EPYC).", "ωB97X-D3(BJ) relaxations and vibrations, and single points in four functionals, in PySCF (38 atoms): 14,129 s on 16 vCPUs (AMD EPYC).", "search for a reaction's path, with the learned potential OrbMol-v2 (43 atoms): 3,667 s on 16 vCPUs (AMD EPYC).", "a saddle search in PySCF, with no result as it passed its time limit: 60,004 s on 32 vCPUs (AMD EPYC).", "ωB97X-D3(BJ) saddle search and vibrations, and single points in four functionals, in PySCF (43 atoms): 31,601 s on 60 vCPUs (Intel Xeon).", "ωB97X-D3(BJ) relaxation of a complex, its vibrations, and single points in four functionals, in PySCF, 2 runs (43 atoms): 7,140 to 12,394 s each on 32 vCPUs (AMD EPYC).", "search for a reaction's path, with the learned potential OrbMol-v2 (43 atoms): 3,765 s on 32 vCPUs (AMD EPYC).", "ωB97X-D3(BJ) saddle search and vibrations, and single points in four functionals, in PySCF (43 atoms): 13,887 s on 32 vCPUs (AMD EPYC)."]}